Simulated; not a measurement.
{"subject": "Diffusion of O along the coincidence interface of Ir(111) with Al-terminated α-Al2O3(0001)", "series": ["Solutes and the host's own atoms diffusing along the coincidence interface of Ir(111) with Al-terminated α-Al2O3(0001), in which the moving element changes", "Diffusion of O along interfaces of Ir (fcc), in which the liner or cap changes"], "method": "Plane-wave PAW r²SCAN, at a cutoff of 570 eV, with no spin–orbit coupling, zero-point energy, tunnelling or entropy. The periodic cell has 152 sites and one defect, 9.4 Å from its images. Its size is fixed, as are the atoms at its second interface, 13.1 Å away through the Ir and 9.5 Å on the other side. The perfect crystal's cell has 108 sites, and meshes that are about as dense. A learned potential proposed the defect's forms and the hops between them, some of several atoms at once, from 4.5 Å into the Ir, where heights are negative, to 1.0 Å beyond the interface. The guest wasn't tried on the sites of the Al2O3 or inside that, where it may lie lower. An optimiser of ours then relaxed on r²SCAN's forces the forms that might be lowest, and the forms and saddles of the lowest routes, aiming at 0.03 eV/Å, on 6 k-points and with a Gaussian smearing of 0.25 eV. Those runs had no spin. Hops in which atoms pass from site to site in a ring round the cell were left out. Each relaxed hop was traced from end to end, in steps that move no atom by more than about 1 Å, so a short one may have no points but its ends and its top. No frequencies were calculated. Each energy is a single point on 36 k-points, with a search for lower electronic states, extrapolated from a smearing of 0.15 eV. There the program solves a few k-points and interpolates to the rest, and the search's trials take a coarser mesh. The other methods are such single points on r²SCAN's deciding structures, on 36 k-points, scaled to their own volume of Ir: PBEsol (510 eV, lengths × 0.9959) and RPBE (510 eV, lengths × 1.011). Lengths, charges and moments are r²SCAN's. A route is a chain of hops that carries O on without end, at least partly along the named direction, and its migration barrier is its highest point over that defect's lowest form. Each activation energy counts from the lowest state in its own cell, so where the interface binds the mover it can have a higher one than the crystal and still carry more. An activation energy adds the cost of forming that defect from the lowest state of O in the same cell, with the host's atoms taken from or given to the perfect crystal. O was made to travel only as an interstitial.", "known_errors": "In random cases without a gap, a second search, twice as hard and on another potential, changed the easiest direction's value by 0.03 eV on average (2% of the mean value), and by over 0.1 eV in 4 of 32, and the other direction's by 0.02 eV on average (1% of the mean value), and by over 0.1 eV in 3 of 32. In tests, mostly of metals' grain boundaries, a new search in a cell of about twice the area changed the easiest direction's value by 0.15 eV on average (8% of the mean value), and by over 0.1 eV in 7 of 12, and the other direction's by 0.13 eV on average (6% of the mean value), and by over 0.1 eV in 3 of 11. One ordered boundary or interface at 0 K isn't a real one, which is more disordered and has many routes.", "lab_check": "This sort missed its lab check, of activation energies along wires' interfaces. Differences between liners or caps were off by 0.39 eV, or 128% of their measured size. Real liners and caps are often amorphous, and ours are crystals.", "clean_interface": {"method": "r²SCAN", "surface_cells_of_wire_and_partner": [3, 1], "angle_between_their_shortest_lattice_vectors_deg": 30.0, "wire_strain_percent": 0, "partner_principal_strains_percent": [-1.1, -1.1], "wire_thickness_A": 13.1, "partner_thickness_A": 9.6, "wire_atoms_in_a_full_layer": 12, "wire_atoms_added_at_the_interface": 0, "wires_outer_layers": [{"atoms": 12, "spacing_from_the_partners_first_layer_A": 2.04}], "pairs_across_the_interface": {"Ir-Al": {"shortest_A": 2.61, "within_3.14_A": {"pairs_per_nm2": 15.6, "mean_A": 2.61}}, "Ir-O": {"shortest_A": 2.55}}, "work_of_separation_J_m2": 1.23, "work_of_parting_one_layer_within_the_wire_J_m2": 4.98, "found_by": "learned potentials' searches over translations and the number of the wire's atoms, with the lowest forms relaxed in r²SCAN. The orientation and termination were chosen, and the interface was kept sharp.", "works_between_the_materials": "They're of this form in a slab with the oxide's far face bare, since a second interface raises them."}, "in_the_perfect_crystal": [{"defect": "O on a site", "searched": {"PET-MAD": {"starts": 5, "forms": 1}, "r²SCAN": {"forms": 1}}, "forms": [{"form": "A", "O": {"neighbours_A": {"Ir": [1.98, 1.98, 1.98]}, "next_atom_beyond_those_A": 2.99, "Voronoi_volume_A3": 13.6, "from_the_nearest_Ir_site_A": 1.2, "Bader_charge_e": -0.85}, "over_the_lowest_form_eV": {"r²SCAN": 0.0}}], "lowest_form_over_the_lowest_state_of_O_here_eV": {"r²SCAN": 0.0, "PBEsol": 0.0, "RPBE": 0.0}}, {"defect": "O as an interstitial", "searched": {"PET-MAD": {"starts": 23, "forms": 2, "paths": 8}, "r²SCAN": {"forms": 2, "paths": 2}}, "forms": [{"form": "A", "O": {"neighbours_A": {"Ir": [1.94, 1.94, 1.94, 1.94]}, "next_atom_beyond_those_A": 3.19, "Voronoi_volume_A3": 10.7, "Bader_charge_e": -0.95}, "over_the_lowest_form_eV": {"r²SCAN": 0.0}}, {"form": "B", "O": {"neighbours_A": {"Ir": [1.91, 1.92, 2.1, 2.11, 2.46, 2.48]}, "next_atom_beyond_those_A": 2.92, "Voronoi_volume_A3": 9.6, "Bader_charge_e": -0.93}, "over_the_lowest_form_eV": {"r²SCAN": 2.51}}], "lowest_form_over_the_lowest_state_of_O_here_eV": {"r²SCAN": 0.3, "PBEsol": 0.3, "RPBE": 0.42}, "main_hops": [{"hop": 1, "between_forms": ["A", "B"], "atoms_that_move_A": [["O", 1.28]], "O_at_the_top": {"neighbours_A": {"Ir": [1.91, 1.91, 1.91]}, "next_atom_beyond_those_A": 2.51, "Voronoi_volume_A3": 9.9, "Bader_charge_e": -0.94}, "top_over_its_two_ends_eV": {"r²SCAN": [2.56, 0.05]}, "top_over_the_lowest_form_eV": {"r²SCAN": 2.56}}], "lowest_route_in_any_direction": {"hops_in_a_repeat": 2, "repeat_A": 2.72, "highest_hop": 1, "migration_barrier_eV": {"r²SCAN": 2.56, "PBEsol": 2.35, "RPBE": 2.21}}}], "at_the_interface": [{"defect": "O on a site", "searched": {"PET-MAD": {"starts": 20, "forms": 5}, "r²SCAN": {"forms": 1}}, "forms": [{"form": "A", "O": {"height_A": -0.31, "neighbours_A": {"Ir": [1.93, 1.94], "Al": [2.0]}, "next_atom_beyond_those_A": 2.45, "Voronoi_volume_A3": 13.3, "from_the_nearest_Ir_site_A": 1.57, "Bader_charge_e": -1.0}, "over_the_lowest_form_eV": {"r²SCAN": 0.0}}]}, {"defect": "O as an interstitial", "searched": {"PET-MAD": {"starts": 70, "forms": 11, "paths": 42}, "r²SCAN": {"forms": 3, "paths": 2, "further_tops_looked_at": 1}}, "forms": [{"form": "A", "O": {"height_A": -0.21, "neighbours_A": {"Al": [1.94], "Ir": [1.98, 1.99, 2.0], "O": [2.48, 2.5, 2.51]}, "next_atom_beyond_those_A": 3.14, "Voronoi_volume_A3": 10.2, "Bader_charge_e": -1.05}, "over_the_lowest_form_eV": {"r²SCAN": 0.0}}, {"form": "B", "O": {"height_A": -0.23, "neighbours_A": {"Al": [1.78], "Ir": [1.98, 1.98, 1.98]}, "next_atom_beyond_those_A": 2.53, "Voronoi_volume_A3": 10.2, "Bader_charge_e": -1.12}, "over_the_lowest_form_eV": {"r²SCAN": 0.3}}, {"form": "C", "O": {"height_A": -0.09, "neighbours_A": {"Ir": [1.97, 1.97, 1.97]}, "next_atom_beyond_those_A": 2.45, "Voronoi_volume_A3": 10.5, "Bader_charge_e": -0.83}, "over_the_lowest_form_eV": {"r²SCAN": 0.46}}], "lowest_form_over_the_lowest_state_of_O_here_eV": {"r²SCAN": 0.0, "PBEsol": 0.0, "RPBE": 0.0}, "main_hops": [{"hop": 1, "between_forms": ["B", "A"], "atoms_that_move_A": [["O", 1.56]], "O_at_the_top": {"height_A": -0.07, "neighbours_A": {"Al": [1.74], "Ir": [1.91, 1.91]}, "next_atom_beyond_those_A": 2.35, "Voronoi_volume_A3": 10.1, "Bader_charge_e": -1.1}, "top_over_its_two_ends_eV": {"r²SCAN": [0.72, 1.01]}, "top_over_the_lowest_form_eV": {"r²SCAN": 1.01}}, {"hop": 2, "between_forms": ["A", "C"], "atoms_that_move_A": [["O", 1.57]], "O_at_the_top": {"height_A": 0.15, "neighbours_A": {"Ir": [1.93, 1.94]}, "next_atom_beyond_those_A": 2.2, "Voronoi_volume_A3": 10.2, "Bader_charge_e": -0.89}, "top_over_its_two_ends_eV": {"r²SCAN": [1.06, 0.6]}, "top_over_the_lowest_form_eV": {"r²SCAN": 1.06}}], "lowest_route_along_[-101]": {"hops_in_a_repeat": 4, "repeat_A": {"[-101]": 4.08, "[1-21]": 2.36}, "highest_hop": 2, "migration_barrier_eV": {"r²SCAN": 1.06, "PBEsol": 1.12, "RPBE": 0.92}}, "lowest_route_along_[1-21]": {"hops_in_a_repeat": 4, "repeat_A": {"[-101]": 4.08, "[1-21]": 2.36}, "highest_hop": 2, "migration_barrier_eV": {"r²SCAN": 1.06, "PBEsol": 1.12, "RPBE": 0.92}}}], "result": {"in the perfect crystal": {"carried_in_r²SCAN_by": "O as an interstitial", "activation_energy_eV": {"r²SCAN": 2.86, "PBEsol": 2.65, "RPBE": 2.63}}, "along [-101]": {"carried_in_r²SCAN_by": "O as an interstitial", "activation_energy_eV": {"r²SCAN": 1.06, "PBEsol": 1.12, "RPBE": 0.92}}, "along [1-21]": {"carried_in_r²SCAN_by": "O as an interstitial", "activation_energy_eV": {"r²SCAN": 1.06, "PBEsol": 1.12, "RPBE": 0.92}}, "segregation_energy_eV_negative_if_bound": {"r²SCAN": -1.75, "PBEsol": -1.86, "RPBE": -1.68}, "easiest_top_over_the_lowest_state_in_the_perfect_crystal_eV": {"r²SCAN": -0.69, "PBEsol": -0.74, "RPBE": -0.77}, "easiest_direction_less_the_perfect_crystal_eV": {"r²SCAN": -1.81, "PBEsol": -1.53, "RPBE": -1.71}, "agreement": "The methods agree on the sign. In r²SCAN, PBEsol and RPBE the activation energy is lower along the interface. They span 0.28 eV, or 15% of the largest.", "with_the_segregation_energy_counted": {"about": "That difference plus the segregation energy is the change in the activation energy of the flux of O, while it's dilute and in equilibrium with the perfect crystal. A strongly bound one soon fills its sites, and then gains less.", "easiest_direction_less_the_perfect_crystal_eV": {"r²SCAN": -3.56, "PBEsol": -3.39, "RPBE": -3.4}, "agreement": "The methods agree on the sign. In r²SCAN, PBEsol and RPBE that flux has a lower activation energy along the interface. They span 0.17 eV, or 5% of the largest."}, "log10_rates": {"about": "The common logarithm of (kT/h) exp(−E/kT), per second, with that activation energy as E. The prefactor is assumed, and entropies and correlation are left out, so it may be off by a few powers of ten.", "at_100_C": {"easiest direction": {"r²SCAN": -1.4, "PBEsol": -2.2, "RPBE": 0.5, "spread": 2.7}, "perfect crystal": {"r²SCAN": -25.7, "PBEsol": -22.9, "RPBE": -22.6, "spread": 3.1}}, "at_400_C": {"easiest direction": {"r²SCAN": 5.2, "PBEsol": 4.8, "RPBE": 6.3, "spread": 1.5}, "perfect crystal": {"r²SCAN": -8.3, "PBEsol": -6.7, "RPBE": -6.5, "spread": 1.8}}}}, "structures": {"of": "O as an interstitial, at the interface, relaxed in r²SCAN", "cell_A": [[8.1561, 4.7089, 0.0], [-8.1561, 4.7089, 0.0], [0.0, 0.0, 22.6307]], "interface_at_z_A": 11.32, "symbols": "Ir Ir Ir O O O Al Ir Ir Ir O O O Al Ir Ir Ir O O O Al Ir Ir Ir O O O Al Ir Ir Ir Ir Ir Ir Ir Ir Ir Ir Ir Ir Ir Ir Ir Al O O O Al Al O O O Al Al O O O Al Al Ir Ir Ir Ir Ir Ir Ir Ir Ir Ir Ir Ir Ir Ir Ir Al O O O Al Al O O O Al Al O O O Al Al Ir Ir Ir Ir Ir Ir Ir Ir Ir Ir Ir Ir Ir Ir Ir Al O O O Al Al O O O Al Al O O O Al Al Ir Ir Ir Ir Ir Ir Ir Ir Ir Ir Ir Ir Ir Ir Ir Al O O O Al Al O O O Al Al O O O Al Al O", "lowest_form_A": [[0.06, 3.17, 21.89], [2.72, 3.08, 21.89], [1.31, 0.82, 21.89], [1.31, 0.86, 19.34], [2.68, 3.06, 19.34], [0.09, 3.15, 19.34], [-1.36, 2.36, 19.86], [-4.02, 5.52, 21.89], [-1.36, 5.43, 21.89], [-2.77, 3.17, 21.89], [-2.77, 3.21, 19.34], [-1.4, 5.41, 19.34], [-3.99, 5.5, 19.34], [-5.44, 4.71, 19.86], [4.14, 5.52, 21.89], [6.8, 5.43, 21.89], [5.38, 3.17, 21.89], [5.38, 3.21, 19.34], [6.76, 5.41, 19.34], [4.17, 5.5, 19.34], [2.72, 4.71, 19.86], [0.06, 7.88, 21.89], [2.72, 7.78, 21.89], [1.31, 5.53, 21.89], [1.31, 5.57, 19.34], [2.68, 7.77, 19.34], [0.09, 7.86, 19.34], [-1.36, 7.06, 19.86], [1.36, 2.35, 1.46], [-0.0, -0.0, 1.46], [-1.36, 2.35, 1.43], [-1.36, 3.92, 3.63], [-2.72, 1.57, 3.64], [0.0, 1.56, 3.64], [-0.01, 3.14, 5.86], [-1.36, 0.78, 5.88], [1.35, 0.79, 5.86], [1.35, 2.35, 8.03], [0.01, -0.01, 8.09], [-1.36, 2.36, 8.05], [2.52, 1.64, 10.22], [1.37, 3.92, 10.28], [-0.03, 1.58, 10.26], [0.02, 0.0, 12.37], [1.4, 3.86, 12.84], [0.03, 1.66, 12.86], [2.6, 1.58, 12.98], [-1.36, 2.36, 13.76], [1.35, 2.36, 14.05], [-1.36, 0.89, 15.0], [-0.08, 3.09, 15.01], [-2.59, 3.08, 15.05], [-0.01, 0.0, 15.87], [-1.36, 2.36, 16.34], [0.0, 1.46, 17.2], [2.8, 1.64, 17.22], [1.27, 3.98, 17.2], [1.36, 2.36, 18.17], [0.0, 0.0, 18.44], [-2.72, 4.71, 1.46], [-4.08, 2.35, 1.46], [-5.44, 4.71, 1.43], [-5.44, 6.27, 3.64], [-6.79, 3.92, 3.63], [-4.08, 3.92, 3.64], [-4.08, 5.5, 5.87], [-5.43, 3.13, 5.87], [-2.72, 3.13, 5.87], [-2.72, 4.71, 8.04], [-4.08, 2.33, 8.06], [-5.44, 4.71, 8.03], [-1.39, 3.9, 10.26], [-2.52, 6.35, 10.22], [-4.08, 3.73, 10.19], [-4.07, 2.42, 12.39], [-2.64, 6.21, 12.99], [-4.03, 3.97, 13.09], [-1.46, 3.92, 12.86], [-5.44, 4.72, 13.83], [-2.72, 4.72, 14.1], [-5.48, 3.24, 15.06], [-4.18, 5.44, 15.09], [-6.71, 5.45, 15.05], [-4.08, 2.35, 15.86], [-5.44, 4.72, 16.38], [-4.07, 3.81, 17.21], [-1.26, 3.98, 17.21], [-2.81, 6.34, 17.22], [-2.72, 4.71, 18.17], [-4.08, 2.35, 18.43], [5.44, 4.71, 1.46], [4.08, 2.35, 1.46], [2.72, 4.71, 1.43], [2.72, 6.28, 3.64], [1.36, 3.92, 3.64], [4.08, 3.91, 3.64], [4.08, 5.47, 5.85], [2.72, 3.14, 5.87], [5.44, 3.14, 5.87], [5.43, 4.7, 8.06], [4.08, 2.35, 8.09], [2.73, 4.7, 8.07], [6.78, 3.92, 10.27], [5.47, 6.24, 10.26], [4.08, 3.95, 10.32], [4.08, 2.24, 12.4], [5.49, 6.2, 12.84], [4.11, 3.96, 12.78], [6.72, 3.92, 12.86], [2.73, 4.7, 13.72], [5.44, 4.71, 14.0], [2.72, 3.27, 15.01], [3.99, 5.44, 14.97], [1.47, 5.44, 15.0], [4.08, 2.37, 15.87], [2.72, 4.71, 16.32], [4.08, 3.82, 17.2], [6.89, 3.99, 17.2], [5.34, 6.32, 17.2], [5.44, 4.71, 18.17], [4.08, 2.36, 18.44], [1.36, 7.06, 1.47], [0.0, 4.71, 1.46], [-1.36, 7.06, 1.43], [-1.36, 8.63, 3.64], [-2.72, 6.28, 3.64], [-0.0, 6.27, 3.64], [0.01, 7.85, 5.86], [-1.35, 5.5, 5.86], [1.36, 5.49, 5.88], [1.36, 7.06, 8.04], [-0.01, 4.7, 8.09], [-1.35, 7.06, 8.02], [2.68, 6.25, 10.26], [1.38, 8.6, 10.26], [0.03, 6.29, 10.25], [-0.02, 4.73, 12.37], [1.44, 8.56, 12.87], [0.05, 6.37, 12.88], [2.64, 6.27, 12.82], [-1.34, 7.08, 13.8], [1.37, 7.06, 14.03], [-1.35, 5.61, 15.06], [-0.08, 7.79, 15.02], [-2.62, 7.83, 15.03], [0.02, 4.71, 15.87], [-1.35, 7.06, 16.36], [0.02, 6.17, 17.21], [2.82, 6.33, 17.2], [1.26, 8.69, 17.22], [1.36, 7.06, 18.17], [0.0, 4.71, 18.44], [4.07, 0.8, 11.11]], "top_of_the_easiest_route_A": [[0.06, 3.17, 21.89], [2.72, 3.08, 21.89], [1.31, 0.82, 21.89], [1.31, 0.86, 19.34], [2.68, 3.06, 19.34], [0.09, 3.15, 19.34], [-1.36, 2.36, 19.86], [-4.02, 5.52, 21.89], [-1.36, 5.43, 21.89], [-2.77, 3.17, 21.89], [-2.77, 3.21, 19.34], [-1.4, 5.41, 19.34], [-3.99, 5.5, 19.34], [-5.44, 4.71, 19.86], [4.14, 5.52, 21.89], [6.8, 5.43, 21.89], [5.38, 3.17, 21.89], [5.38, 3.21, 19.34], [6.76, 5.41, 19.34], [4.17, 5.5, 19.34], [2.72, 4.71, 19.86], [0.06, 7.88, 21.89], [2.72, 7.78, 21.89], [1.31, 5.53, 21.89], [1.31, 5.57, 19.34], [2.68, 7.77, 19.34], [0.09, 7.86, 19.34], [-1.36, 7.06, 19.86], [1.36, 2.35, 1.47], [0.01, 0.0, 1.46], [-1.35, 2.36, 1.42], [-1.35, 3.92, 3.64], [-2.71, 1.57, 3.63], [0.01, 1.57, 3.64], [-0.0, 3.16, 5.85], [-1.35, 0.78, 5.88], [1.36, 0.79, 5.86], [1.36, 2.36, 8.03], [0.01, -0.0, 8.09], [-1.34, 2.35, 8.05], [2.72, 1.62, 10.12], [1.42, 3.89, 10.28], [0.03, 1.62, 10.27], [0.05, 0.0, 12.37], [1.4, 3.85, 12.84], [0.05, 1.66, 12.86], [2.64, 1.64, 13.19], [-1.36, 2.34, 13.76], [1.34, 2.37, 14.12], [-1.37, 0.87, 14.97], [-0.09, 3.08, 15.03], [-2.58, 3.06, 15.08], [-0.02, -0.02, 15.86], [-1.37, 2.36, 16.36], [-0.01, 1.46, 17.21], [2.8, 1.64, 17.23], [1.26, 3.98, 17.2], [1.36, 2.36, 18.17], [-0.0, 0.0, 18.44], [-2.71, 4.71, 1.47], [-4.07, 2.36, 1.46], [-5.43, 4.71, 1.43], [-5.43, 6.28, 3.64], [-6.78, 3.93, 3.63], [-4.07, 3.92, 3.64], [-4.05, 5.5, 5.85], [-5.42, 3.12, 5.86], [-2.7, 3.13, 5.87], [-2.69, 4.71, 8.03], [-4.06, 2.34, 8.07], [-5.42, 4.7, 7.96], [-1.35, 3.91, 10.26], [-2.6, 6.26, 10.24], [-4.01, 3.92, 10.16], [-4.07, 2.42, 12.36], [-2.69, 6.18, 12.81], [-4.01, 3.88, 13.2], [-1.46, 3.91, 12.89], [-5.44, 4.72, 13.87], [-2.72, 4.69, 14.11], [-5.5, 3.23, 15.1], [-4.15, 5.42, 15.13], [-6.72, 5.44, 15.11], [-4.08, 2.35, 15.85], [-5.45, 4.71, 16.4], [-4.07, 3.81, 17.23], [-1.27, 3.99, 17.2], [-2.81, 6.34, 17.21], [-2.72, 4.71, 18.17], [-4.08, 2.35, 18.43], [5.44, 4.71, 1.46], [4.09, 2.36, 1.46], [2.73, 4.71, 1.42], [2.73, 6.28, 3.64], [1.37, 3.93, 3.64], [4.09, 3.93, 3.64], [4.1, 5.48, 5.86], [2.73, 3.15, 5.87], [5.46, 3.15, 5.87], [5.45, 4.71, 8.09], [4.1, 2.37, 8.06], [2.74, 4.72, 8.07], [6.78, 3.91, 10.3], [5.51, 6.27, 10.29], [4.12, 3.99, 10.32], [3.98, 2.25, 12.35], [5.5, 6.2, 12.79], [4.1, 3.97, 12.76], [6.72, 3.9, 12.78], [2.72, 4.71, 13.72], [5.43, 4.7, 13.96], [2.71, 3.31, 15.06], [3.99, 5.45, 14.94], [1.45, 5.46, 14.98], [4.07, 2.37, 15.86], [2.72, 4.71, 16.33], [4.09, 3.82, 17.19], [6.88, 3.98, 17.19], [5.34, 6.31, 17.2], [5.44, 4.71, 18.17], [4.08, 2.36, 18.44], [1.37, 7.06, 1.46], [0.01, 4.71, 1.46], [-1.35, 7.06, 1.42], [-1.34, 8.63, 3.64], [-2.7, 6.28, 3.64], [0.01, 6.28, 3.64], [0.01, 7.85, 5.88], [-1.34, 5.5, 5.87], [1.37, 5.49, 5.88], [1.38, 7.06, 8.06], [0.02, 4.71, 8.1], [-1.34, 7.06, 8.07], [2.7, 6.26, 10.29], [1.4, 8.62, 10.2], [0.04, 6.33, 10.3], [-0.02, 4.69, 12.36], [1.42, 8.57, 12.95], [0.03, 6.37, 12.81], [2.63, 6.27, 12.79], [-1.38, 7.05, 13.71], [1.36, 7.07, 14.04], [-1.36, 5.61, 15.0], [-0.13, 7.78, 14.99], [-2.64, 7.8, 14.96], [0.0, 4.72, 15.86], [-1.36, 7.06, 16.32], [0.01, 6.17, 17.19], [2.81, 6.32, 17.2], [1.25, 8.68, 17.23], [1.36, 7.06, 18.17], [-0.0, 4.71, 18.43], [3.28, 0.35, 11.47]]}, "run_times": ["search for forms and paths on the learned potential PET-MAD, 13 runs (108 to 153 atoms): 2 to 318 s each on 8 vCPUs (AMD EPYC, Intel Xeon).", "search for forms and paths on the learned potential PET-MAD (153 atoms): 987 s on 16 vCPUs (AMD EPYC).", "r²SCAN relaxations of forms, paths and saddles in the DFT code, 12 runs (108 to 153 atoms): 278 to 4,862 s each on 8 vCPUs (AMD EPYC, Intel Xeon).", "r²SCAN single point, with a search for lower electronic states, in the DFT code, 2 runs (108 to 152 atoms): 643 to 825 s each on 16 vCPUs (Intel Xeon, Intel Xeon 6975P-C).", "PBEsol stresses of the perfect crystal, for its lattice, in the DFT code (1 atoms): 5 s on 16 vCPUs (AMD EPYC).", "PBEsol single point, with a search for lower electronic states, in the DFT code, 3 runs (109 to 152 atoms): 147 to 307 s each on 16 vCPUs (AMD EPYC, AMD EPYC 9755, Intel Xeon).", "RPBE stresses of the perfect crystal, for its lattice, in the DFT code (1 atoms): 5 s on 16 vCPUs (AMD EPYC).", "RPBE single point, with a search for lower electronic states, in the DFT code, 3 runs (109 to 152 atoms): 209 to 458 s each on 16 vCPUs (AMD EPYC 9755, Intel Xeon, Intel Xeon 6975P-C).", "r²SCAN single point, with a search for lower electronic states, in the DFT code, 8 runs (109 to 153 atoms): 42 to 54 s each on one H100.", "PBEsol single point, with a search for lower electronic states, in the DFT code, 4 runs (108 to 153 atoms): 26 to 39 s each on one H100.", "RPBE single point, with a search for lower electronic states, in the DFT code, 4 runs (108 to 153 atoms): 29 to 35 s each on one H100.", "r²SCAN single point, with a search for lower electronic states, in the DFT code, 2 runs (108 to 152 atoms): 49 to 50 s each on one H200.", "PBEsol single point, with a search for lower electronic states, in the DFT code, 2 runs (108 to 152 atoms): 22 to 23 s each on one H200.", "RPBE single point, with a search for lower electronic states, in the DFT code, 2 runs (108 to 152 atoms): 22 to 24 s each on one H200."]}